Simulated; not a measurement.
{"material": "Pnma BaCu₂Se₂(100) on Pm-3m KMgH₃(110)", "family": "junctions of semiconductors and insulators", "design": {"substrate": "KMgH3", "film": "BaCu2Se2", "fit": 1}, "method": "One abrupt interface between two stoichiometric slabs in vacuum, at 0 K, with the film strained to the substrate. Indices are on the axes of each space group's standard setting. Each crystal was relaxed beforehand in r²SCAN+rVV10 in VASP. The learned potential PET-MAD ranked its faces and endings, and with D3 chose the arrangement, and but for magnetic metals and some other magnets set the film's thinning and inner displacements and each slab's far face, which DFT holds as they are. r²SCAN+rVV10 in our DFT code (PAW, 480 eV, dipole correction) relaxed up to 6 Å on each side of the interface, and the same atoms of each slab alone, for up to three pairs of endings. The values are those of the pair with the highest work of separation less the cost of its two cuts, which is the potential's less what the bare slabs gain in DFT. Band edges are those of the unstrained bulk crystals in HSE06, plus any spin–orbit shift from r²SCAN in VASP, lined up by the atoms' potentials in each slab's middle, and followed to the interface along any field there.", "check_against_measurements": {"summary": "The valence offsets were compared with published measurements on 103 pairs, whatever face was measured, and the conduction offsets on 40, many of them derived from measured gaps. They were 0.91 and 0.93 eV off (root mean square). Half of the valence offsets were within 0.38 eV, but 19 missed by over 1 eV, and the worst by 3.9 eV. Sorted afterwards, those with a face that is said to be made neutral by a partly filled plane, or with a warning of a field, did no better than predicting no change, and those with a gap of over 6 eV were about 1.2 eV off. The work and the dipole are unchecked. About a fifth of the library was added after this comparison: most of its magnets, ordered alloys and semimetals, every crystal of over 24 atoms, and those with Pr, Nd or a noble gas.", "properties": {"valence offset": {"bar": "missed, with a mean error in a change of 0.92 eV, against a bar of 0.35 and 1.76 for predicting no change", "least_change_taken_as_resolved": "0.95 eV"}, "conduction offset": {"bar": "missed, with a mean error in a change of 0.70 eV, against a bar of 0.35 and 1.42 for predicting no change", "least_change_taken_as_resolved": "0.95 eV"}}}, "warnings": ["Nothing tests how far the two crystals would react in time, or whether this interface could be grown. Other faces, endings or oxygen contents can give very different values."], "caution": "Some of these results are doubtful; see the notes after them.", "substrate": {"formula": "KMgH3", "space_group": "Pm-3m", "lattice_lengths_A": [3.974, 3.974, 3.974], "face": "(110)", "cells_in_the_ending": 1, "outer_planes_before_relaxing": "H, KMgH at 1.4 Å, H₂ at 2.8 Å (the cut goes through a plane of H₂, and leaves it partly filled, with H)", "on_the_relaxed_bare_face": "each element's outermost atom lies at a depth of 0.0 Å for H, 1.0 Å for K and 1.3 Å for Mg", "hse06_gap_eV": 3.62, "r2scan_rvv10_gap_without_spin_orbit_coupling_eV": 3.22, "spin_orbit_coupling_included": false, "bare_ionisation_energy_eV": 5.99, "bare_electron_affinity_eV": 2.38}, "film": {"formula": "BaCu2Se2", "space_group": "Pnma", "lattice_lengths_A": [9.511, 4.175, 10.752], "face": "(100)", "cells_in_the_ending": 1, "outer_planes_before_relaxing": "Cu₂, Se at 0.5 Å, Se at 0.9 Å, Cu₂ at 1.4 Å", "on_the_relaxed_bare_face": "each element's outermost atom lies at a depth of 0.0 Å for Cu, 0.1 Å for Se and 2.7 Å for Ba", "note": "The lattice lengths are the unstrained crystal's, and the bare levels the strained film's.", "hse06_gap_eV": 1.69, "r2scan_rvv10_gap_without_spin_orbit_coupling_eV": 1.0, "spin_orbit_coupling_included": true, "bare_ionisation_energy_eV": 5.48, "bare_electron_affinity_eV": 3.79}, "fit": "1 cell of BaCu₂Se₂(100) on 2 of KMgH₃(110), with [010] along [001], in 44.7 Å² and 120 atoms; the film is strained by +4.5% and −4.8% in the plane and +0.4% along its normal", "values": {"valence_offset_eV": 2.61, "conduction_offset_eV": 0.68, "work_of_separation_J_per_m2": 1.29, "shortest_distance_across_A": 1.55, "interface_dipole_eV": 2.1, "alignment": "staggered (type II), with the lower conduction edge in KMgH₃ and the higher valence edge in BaCu₂Se₂"}, "standard_errors": {}, "definitions": {"valence_offset_eV": "The film's valence edge less the substrate's.", "conduction_offset_eV": "The film's conduction edge less the substrate's.", "work_of_separation_J_per_m2": "The energy to part the interface into two relaxed slabs, with the film still strained.", "shortest_distance_across_A": "The shortest distance between an atom of the substrate and one of the film.", "interface_dipole_eV": "How far joining raises the film's levels against the substrate's, from where a common vacuum level puts them."}, "search": ["the learned potential PET-MAD, with D3's dispersion, relaxed 48 placings of 3 pairs of endings, and has a work of separation of 1.56 J/m² for this one", "KMgH₃ ends, before relaxing and in one cell of its face, in H, KMgH at 1.4 Å, H₂ at 2.8 Å (the cut goes through a plane of H₂, and leaves it partly filled, with H)", "BaCu₂Se₂ ends, before relaxing and in one cell of its face, in Cu₂, Se at 0.5 Å, Se at 0.9 Å, Cu₂ at 1.4 Å"], "other_endings": ["in the same DFT with BaCu₂Se₂ ending in Se, Ba₂ at 0.9 Å, Se at 1.7 Å, Cu₂ at 2.6 Å, which ranks 0.29 J/m² behind: valence offset +1.94 eV, conduction offset +0.01 eV, dipole +0.07 eV and work of separation 1.00 J/m², with a bare ionisation energy of 4.13 eV for BaCu₂Se₂ and Ba–H nearest across (its joined cell's furthest atom, of H, moved 2.57 Å; less sure, for a rearranged joined cell)", "in the same DFT with BaCu₂Se₂ ending in Ba, Se at 0.8 Å, Cu₂ at 1.7 Å, Se at 2.1 Å (the cut goes through a plane of Ba₂, and leaves it partly filled, with Ba), which ranks 0.61 J/m² behind: valence offset +1.45 eV, conduction offset −0.47 eV, dipole −0.62 eV and work of separation 0.67 J/m², with a bare ionisation energy of 3.92 eV for BaCu₂Se₂ and Ba–H nearest across (its joined cell's furthest atom, of Cu, moved 1.06 Å; less sure, for a rearranged bare slab)"], "bonding": "shortest distance across 1.55 Å (Cu–H, the film's atom first); contacts within 1.17 times their covalent radii and 0.7 Å of both atoms' shortest: Cu–H 9.0 per nm² at 1.55–1.73 Å, Se–Mg 2.2 per nm² at 2.76 Å, Se–K 6.7 per nm² at 3.16–3.34 Å", "structure": {"cell_A": [[3.974, 0.0, 0.0], [0.0, 11.239, 0.0], [0.0, 0.0, 56.0]], "symbols": "H K Mg H H H K Mg H H H K Mg H H H K Mg H H H K Mg H H H K Mg H H H K Mg H H H K Mg H H H K Mg H H H K Mg H H H K Mg H H H K Mg H H H K Mg H H H K Mg H H Se Ba Ba Se Cu Cu Se Se Cu Cu Se Ba Ba Se Cu Cu Se Se Cu Cu Se Ba Ba Se Cu Cu Se Se Cu Cu Se Ba Ba Se Cu Cu Se Se Cu Cu Se Ba Ba Se Cu Cu Se Se Cu Cu", "substrate_atoms": 70, "positions_from_the_learned_potential_A": [[1.99, 4.11, 6.51], [3.97, 11.14, 7.53], [1.99, 2.91, 7.87], [3.97, 2.63, 7.86], [1.98, 1.32, 9.05], [1.98, 4.16, 9.28], [3.97, 2.78, 10.58], [1.99, 11.23, 10.54], [3.97, 0.01, 10.56], [1.99, 4.21, 11.96], [1.99, 1.4, 11.96], [0.0, 0.0, 13.37], [1.99, 2.81, 13.37], [0.0, 2.81, 13.37], [1.99, 1.4, 14.77], [1.99, 4.21, 14.77], [0.0, 2.81, 16.18], [1.99, 0.0, 16.18], [0.0, 0.0, 16.18], [1.99, 4.21, 17.58], [1.99, 1.4, 17.58], [0.0, 0.0, 18.99], [1.99, 2.81, 18.99], [0.0, 2.81, 18.99], [1.99, 1.44, 20.41], [1.99, 4.22, 20.45], [3.97, 2.84, 21.8], [1.99, 11.22, 21.68], [0.0, 0.06, 21.72], [1.99, 4.17, 23.28], [1.99, 1.45, 23.29], [0.0, 0.02, 24.34], [1.99, 2.83, 24.7], [0.0, 2.63, 25.01], [1.99, 4.34, 25.81], [1.99, 9.73, 6.51], [3.97, 5.52, 7.53], [1.99, 8.53, 7.87], [3.97, 8.25, 7.86], [1.98, 6.94, 9.05], [1.98, 9.78, 9.28], [3.97, 8.4, 10.58], [1.99, 5.61, 10.54], [3.97, 5.62, 10.56], [1.99, 9.83, 11.96], [1.99, 7.02, 11.96], [0.0, 5.62, 13.37], [1.99, 8.43, 13.37], [0.0, 8.43, 13.37], [1.99, 7.02, 14.77], [1.99, 9.83, 14.77], [0.0, 8.43, 16.18], [1.99, 5.62, 16.18], [0.0, 5.62, 16.18], [1.99, 9.83, 17.58], [1.99, 7.02, 17.58], [0.0, 5.62, 18.99], [1.99, 8.43, 18.99], [0.0, 8.43, 18.99], [1.99, 7.03, 20.45], [1.99, 9.85, 20.32], [0.0, 8.4, 21.74], [1.99, 5.62, 21.86], [0.0, 5.62, 21.89], [1.99, 9.78, 22.96], [1.99, 7.01, 23.32], [0.0, 5.66, 24.94], [1.99, 8.54, 24.5], [0.0, 8.55, 24.63], [1.99, 10.23, 25.26], [1.98, 9.52, 49.49], [3.97, 7.28, 48.74], [1.99, 1.25, 48.46], [0.0, 3.84, 48.07], [1.99, 9.57, 47.07], [1.99, 4.67, 46.9], [3.97, 11.02, 46.36], [1.99, 7.17, 46.15], [0.0, 2.46, 45.94], [0.0, 8.6, 45.52], [1.99, 3.14, 44.77], [0.0, 5.57, 44.01], [1.99, 11.2, 43.82], [0.0, 8.77, 43.07], [1.99, 3.01, 42.27], [1.99, 7.86, 42.04], [0.0, 1.64, 41.68], [1.99, 5.43, 41.37], [0.0, 10.45, 41.02], [3.97, 4.05, 40.78], [1.98, 9.54, 39.99], [0.0, 7.11, 39.24], [1.99, 1.49, 39.04], [3.97, 3.92, 38.29], [1.99, 9.67, 37.5], [1.99, 4.83, 37.27], [3.97, 11.05, 36.91], [1.99, 7.26, 36.6], [0.0, 2.24, 36.24], [0.0, 8.64, 36.01], [1.99, 3.15, 35.21], [0.0, 5.57, 34.46], [1.99, 11.2, 34.27], [0.0, 8.77, 33.52], [1.99, 3.01, 32.72], [1.99, 7.86, 32.49], [0.0, 1.64, 32.13], [1.99, 5.43, 31.82], [0.01, 10.42, 31.54], [0.0, 4.05, 31.22], [1.99, 9.53, 30.56], [0.0, 7.2, 29.63], [1.99, 1.39, 29.57], [3.97, 3.94, 28.62], [1.98, 10.16, 26.81], [1.98, 3.96, 27.3], [3.97, 0.08, 27.5], [1.99, 7.43, 27.04], [3.97, 2.37, 26.65], [0.0, 8.61, 26.33]], "relaxed_positions_A": [[1.99, 4.11, 6.51], [3.97, 11.14, 7.53], [1.99, 2.91, 7.87], [3.97, 2.63, 7.86], [1.98, 1.32, 9.05], [1.98, 4.16, 9.28], [3.97, 2.78, 10.58], [1.99, 11.23, 10.54], [3.97, 0.01, 10.56], [1.99, 4.21, 11.96], [1.99, 1.4, 11.96], [0.0, 0.0, 13.37], [1.99, 2.81, 13.37], [0.0, 2.81, 13.37], [1.99, 1.4, 14.77], [1.99, 4.21, 14.77], [0.0, 2.81, 16.18], [1.99, 0.0, 16.18], [0.0, 0.0, 16.18], [1.99, 4.21, 17.58], [1.99, 1.4, 17.58], [0.0, 0.0, 18.99], [1.99, 2.81, 18.99], [0.0, 2.81, 18.99], [1.99, 1.43, 20.4], [1.99, 4.21, 20.43], [3.97, 2.83, 21.8], [1.99, 11.23, 21.71], [0.0, 0.06, 21.7], [1.99, 4.16, 23.28], [1.99, 1.45, 23.29], [0.0, -0.0, 24.36], [1.99, 2.84, 24.72], [0.0, 2.6, 25.05], [1.99, 4.35, 25.81], [1.99, 9.73, 6.51], [3.97, 5.52, 7.53], [1.99, 8.53, 7.87], [3.97, 8.25, 7.86], [1.98, 6.94, 9.05], [1.98, 9.78, 9.28], [3.97, 8.4, 10.58], [1.99, 5.61, 10.54], [3.97, 5.62, 10.56], [1.99, 9.83, 11.96], [1.99, 7.02, 11.96], [0.0, 5.62, 13.37], [1.99, 8.43, 13.37], [0.0, 8.43, 13.37], [1.99, 7.02, 14.77], [1.99, 9.83, 14.77], [0.0, 8.43, 16.18], [1.99, 5.62, 16.18], [0.0, 5.62, 16.18], [1.99, 9.83, 17.58], [1.99, 7.02, 17.58], [0.0, 5.62, 18.99], [1.99, 8.43, 18.99], [0.0, 8.43, 18.99], [1.99, 7.03, 20.44], [1.99, 9.87, 20.3], [0.0, 8.41, 21.75], [1.99, 5.62, 21.9], [0.0, 5.61, 21.87], [1.99, 9.77, 22.95], [1.99, 7.0, 23.33], [0.0, 5.68, 25.0], [1.99, 8.55, 24.54], [0.0, 8.51, 24.63], [1.99, 10.27, 25.23], [1.98, 9.49, 49.54], [3.97, 7.25, 48.79], [1.99, 1.23, 48.51], [0.0, 3.82, 48.12], [1.99, 9.55, 47.12], [1.99, 4.65, 46.95], [3.97, 11.0, 46.41], [1.99, 7.15, 46.2], [0.0, 2.44, 45.99], [0.0, 8.57, 45.56], [1.99, 3.12, 44.82], [0.0, 5.55, 44.06], [1.99, 11.17, 43.86], [0.0, 8.75, 43.12], [1.99, 2.99, 42.32], [1.99, 7.84, 42.08], [0.0, 1.61, 41.73], [1.99, 5.41, 41.42], [0.0, 10.43, 41.06], [3.97, 4.03, 40.83], [1.99, 9.51, 40.04], [0.0, 7.09, 39.29], [1.99, 1.47, 39.09], [3.97, 3.89, 38.34], [1.99, 9.65, 37.55], [1.99, 4.81, 37.31], [3.97, 11.03, 36.96], [1.99, 7.23, 36.65], [0.0, 2.22, 36.29], [0.0, 8.61, 36.05], [1.99, 3.13, 35.26], [0.0, 5.55, 34.51], [1.99, 11.17, 34.32], [0.0, 8.75, 33.57], [1.99, 2.99, 32.77], [1.99, 7.84, 32.54], [0.0, 1.61, 32.18], [1.99, 5.41, 31.87], [0.0, 10.38, 31.55], [0.0, 4.0, 31.31], [1.99, 9.51, 30.55], [0.0, 7.18, 29.69], [1.99, 1.37, 29.62], [3.97, 3.92, 28.66], [1.99, 10.19, 26.81], [1.99, 4.05, 27.33], [3.97, 0.09, 27.52], [1.99, 7.41, 27.06], [3.97, 2.37, 26.69], [0.0, 8.58, 26.36]], "largest_force_eV_per_A": 0.051}, "notes_on_the_results": {"warnings": ["KMgH₃'s bare levels, and so the dipole, are those of its partly filled plane, and may be far from a real surface's. So may the line-up, where the crystals hardly bond.", "The joined cell has rearranged, moving an atom of Cu in BaCu₂Se₂ by 1.3 Å, and another search could end elsewhere."]}, "run_times": ["structure search with the learned potential PET-MAD and D3 (120 atoms): 517 s on 16 vCPUs (AMD EPYC).", "r²SCAN+rVV10 potentials and edges of a bulk crystal in our DFT code, 2 runs (5 to 20 atoms): 7 to 10 s each on 16 vCPUs (AMD EPYC).", "HSE06 band edges of a bulk crystal in our DFT code (5 atoms): 4 s on 16 vCPUs (Intel Xeon).", "HSE06 band edges of a bulk crystal in our DFT code (20 atoms): 23 s on 60 vCPUs (AMD EPYC).", "r²SCAN+rVV10 relaxation of a slab in our DFT code, 7 runs (50 to 120 atoms): 40 to 569 s each on 16 vCPUs (AMD EPYC, Intel Xeon).", "r²SCAN+rVV10 single point of a slab in our DFT code, 7 runs (50 to 120 atoms): 35 to 284 s each on 16 vCPUs (AMD EPYC, Intel Xeon)."]}